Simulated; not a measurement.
{"formula": "Y6Ir5Au", "space_group": "Immm", "property": "Bader charges", "method": {"name": "r²SCAN, with Bader's analysis of the density", "program": "our DFT code", "known_error": "In our tests on over 100 crystals, our DFT code's and VASP's mean charges of an element differed by 0.01 e in the median, and by about 0.3 e at most, in perchlorates, where our DFT code's match a calculation with all the electrons."}, "notes": ["A Bader charge is not an oxidation state: in a salt it's usually smaller, and in an alloy it also counts how the atoms share the space.", "Our own script averages the atoms' charges, and gives any maximum of the density on a bond between two like atoms of a non-metal or metalloid to those atoms.", "Electrons between the atoms, as in an electride, count as an atom's unless the density has a maximum there.", "The values leave out spin–orbit coupling."], "structure": {"cell": {"a": 4.915, "b": 6.753, "c": 14.75}, "sites": [["Y", "4g", 0, 0.2442, 0], ["Y", "8l", 0, 0.2525, 0.3305], ["Ir", "2b", 0, 0.5, 0.5], ["Ir", "4i", 0, 0, 0.166], ["Ir", "4j", 0.5, 0, 0.3336], ["Au", "2c", 0.5, 0.5, 0]], "relaxed_in": "r²SCAN", "starting_structure": "a guess, made by putting other elements into another crystal's structure, and relaxing or resizing it with learned potentials"}, "values": {"mean_charges_e": {"Y": 1.7, "Ir": -1.77, "Au": -1.33}, "mean_basin_volumes_Å3": {"Y": 13.9, "Ir": 27.1, "Au": 25.8}}, "ground_state": {"method": "r²SCAN", "program": "our DFT code", "energy_above_hull_meV_per_atom": 11, "magnetic_order": "none"}, "run_times": {"this_property": ["Our DFT code, r²SCAN single point with Bader charges (12 atoms, 432 k-points): 30 s on 16 vCPUs (Intel Xeon)."]}}